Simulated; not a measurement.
{"title": "Li dissolved in tetragonal Mo₂N", "series": ["Guests in tetragonal Mo₂N, between the sites", "Guests in tetragonal Mo₂N, on the Mo site", "Li in conducting nitrides, between the sites", "Li in conducting nitrides, on a metal's site"], "method": "Plane-wave PAW DFT in our DFT code, in a neutral periodic cell of the ideal crystal, of fixed size, at 0 K, with no zero-point energy or spin–orbit coupling. The learned potential PET-OMat-S 1.0 proposed starting structures, and gives none of the values. r²SCAN relaxed them with quicker settings: a 2×2×2 k-mesh, a smearing of 0.2 eV, coarser grids, larger cores for a host's late metals, and plane waves that fade out around 390 eV. r²SCAN's energies are single points at those structures, on a 6×6×6 mesh (interpolated from a coarser one) with that cutoff at 510 eV and a search for lower electronic and magnetic states, and are extrapolated from a smearing of 0.1 eV to none. PBEsol, RPBE and optB86b-vdW gave single points on the coarse mesh, with spin only where r²SCAN has moments and with those structures stretched to each one's own lattice, and take r²SCAN's correction for the mesh.", "definitions": "A solution energy is that of putting one guest atom in the crystal, and is positive where that costs energy. The guest comes from body-centred cubic Li. A removed host atom joins its own pure element (body-centred cubic Mo; N₂ gas), so energies for different sites aren't for one equilibrium. A relaxation volume is by how much the defect would swell the crystal at a fixed shape (which the bulk modulus also assumes), from the cell's pressure. The strain energy is roughly what that swelling would take off the solution energy, and hasn't been taken off.", "known_errors": "These solution energies haven't been checked against measurements. In tests, a final mesh 1.6 times as dense moved 9 solution energies by 0.03 eV on average (0.9% of their size, and 0.06 eV at most). Cells of twice the size moved 15 solution energies by 0.05 eV on average (1.4% of their size, and 0.19 eV at most). VASP in our DFT code's place moved 9 solution energies by 0.01 eV on average (0.3% of their size, and 0.03 eV at most).", "doubts": ["Some of these results are doubtful; see the notes after them."], "host": {"name": "tetragonal Mo₂N", "structure": "β-Mo₂N type, which is rock salt with ordered vacancies on half the nitrogen sites", "space_group": "I4_1/amd (141)", "r²SCAN lattice constants, Å": [4.254, 4.254, 7.929], "r²SCAN bulk modulus, GPa": 318, "supercell": "96 sites, at least 11.63 Å from their images", "formation energy, eV per atom": {"r²SCAN": -0.32, "PBEsol": -0.41, "RPBE": -0.14, "optB86b-vdW": -0.39}, "r²SCAN mean Bader charges, e": {"Mo": 0.79, "N": -1.57}}, "sites": {"on the Mo site": {"solution energy, eV": {"against pure Mo": {"r²SCAN": -1.21, "PBEsol": -0.89, "RPBE": -1.22, "optB86b-vdW": -0.95}}, "agreement": "r²SCAN, PBEsol, RPBE and optB86b-vdW put it from -1.22 to -0.89 eV, a spread of 27% of r²SCAN's value.", "in r²SCAN": {"guest's nearest atoms' distances, Å": {"N": [2.01, 2.09, 2.1]}, "guest's Bader charge, e": 0.87, "guest's Bader volume, Å³": 3.0, "guest's moment, μB": 0.0, "relaxation volume, Å³": -0.1, "those distances in the perfect crystal, Å": {"N": [2.09, 2.13, 2.13]}, "guest's distance from the site, Å": 0.03, "largest move of a host atom, Å": 0.23, "strain energy of the fixed cell, eV": 0.0, "atoms around the guest (x y z from it, Å)": "N 0.00 0.01 2.01; N 0.00 -2.09 0.08; N 0.00 2.10 0.11; Mo 0.00 2.15 -1.97; Mo 0.00 -2.14 -2.00; Mo 2.06 -0.02 2.11; Mo -2.06 -0.02 2.11; Mo 2.30 -0.01 -1.90; Mo -2.30 -0.01 -1.90; Mo 0.00 -2.15 2.14; Mo 0.00 2.13 2.19; Mo -2.10 2.21 0.32; Mo 2.10 2.21 0.32; Mo -2.10 -2.22 0.31; Mo 2.10 -2.22 0.32; N -2.12 2.08 -1.76; N 2.12 2.08 -1.76; N 2.13 -2.10 -1.76; N -2.13 -2.10 -1.77"}}, "added, as an interstitial": {"solution energy, eV": {"r²SCAN": 3.13, "PBEsol": 3.33, "RPBE": 3.1, "optB86b-vdW": 3.17}, "agreement": "r²SCAN, PBEsol, RPBE and optB86b-vdW put it from 3.10 to 3.33 eV, a spread of 7% of r²SCAN's value.", "in r²SCAN": {"form": "The guest lies off the sites, 1.55 Å from the nearest.", "guest's nearest atoms' distances, Å": {"N": [1.98, 2.01], "Mo": [2.12, 2.13, 2.19]}, "guest's Bader charge, e": 0.79, "guest's Bader volume, Å³": 2.4, "guest's moment, μB": 0.0, "relaxation volume, Å³": 10.2, "atoms around the guest (x y z from it, Å)": "N -1.38 -0.71 -1.23; N -1.39 1.33 0.57; Mo 0.67 -1.13 -1.66; Mo 0.67 1.84 0.85; Mo -1.82 -0.78 0.92; Mo -1.61 1.41 -1.53; Mo 0.58 -0.67 2.54; Mo 2.71 -0.70 0.75; Mo 0.56 -2.91 0.54; N 2.67 1.44 0.56; N 2.68 -0.75 -1.35; N 0.56 1.41 2.86; N -1.58 -2.83 0.67; Mo -1.56 1.41 2.65; Mo 2.72 1.39 -1.53", "strain energy of the fixed cell, eV": 0.09}}}, "notes_on_the_results": {"doubts": ["With the quicker settings the perfect supercell distorts by itself, and gains 0.18 eV. Its defects may distort it differently, so their energies are uncertain by about that much.", "In r²SCAN this ideal crystal would gain by forming vacancies at any chemical potentials, so a real one probably differs from it, and nothing is given for an equilibrium.", "In r²SCAN the guest and a vacancy on the Mo sites still repel by 0.50 eV when 4.98 Å apart. If that comes from the cell's size, that site's solution, binding and activation energies are off by up to as much."]}, "run_times": ["r²SCAN relaxation of the perfect supercell, in our DFT code (96 atoms): 57 s on 16 vCPUs (AMD EPYC).", "r²SCAN single points at the full cutoff, on the fine mesh with a search for lower electronic states, and on the coarse mesh, in our DFT code, 7 runs (96 to 97 atoms): 719 to 2,489 s each on 16 vCPUs (AMD EPYC, Intel Xeon).", "single points in PBEsol, RPBE, optB86b-vdW, in our DFT code, 3 runs (96 to 97 atoms): 130 to 2,200 s each on 8 vCPUs (AMD EPYC, Intel Xeon).", "relaxations of a reference crystal or molecule in each functional, in our DFT code, 8 runs (1 to 6 atoms): 4 to 93 s each on 8 vCPUs (AMD EPYC).", "a search for single sites' forms with the learned potential PET-OMat-S 1.0, which only proposes structures (96 atoms): 45 s on 4 vCPUs (AMD EPYC).", "r²SCAN relaxations of one site, in our DFT code (96 atoms): 99 s on 8 vCPUs (AMD EPYC).", "a search for forms and paths with the learned potential PET-OMat-S 1.0, which only proposes structures (97 atoms): 338 s on 8 vCPUs (AMD EPYC).", "a stretch of the search for the lowest path, which is many r²SCAN relaxations and elastic bands, in our DFT code, 2 runs (97 atoms): 1,587 to 2,874 s each on 16 vCPUs (AMD EPYC, Intel Xeon)."]}